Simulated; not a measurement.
{"material": "Fdd2 Ba₃P₄(110) on C2/m GaTe(20-1)", "family": "junctions of semiconductors and insulators", "design": {"substrate": "GaTe", "film": "Ba3P4", "fit": 1}, "method": "One abrupt interface between two stoichiometric slabs in vacuum, at 0 K, with the film strained to the substrate. Indices are on the axes of each space group's standard setting. Each crystal was relaxed beforehand in r²SCAN+rVV10 in VASP. The learned potential PET-MAD ranked its faces and endings, and with D3 chose the arrangement, and but for magnetic metals and some other magnets set the film's thinning and inner displacements and each slab's far face, which DFT holds as they are. r²SCAN+rVV10 in our DFT code (PAW, 480 eV, dipole correction) relaxed up to 6 Å on each side of the interface, and the same atoms of each slab alone, for up to three pairs of endings. The values are those of the pair with the highest work of separation less the cost of its two cuts, which is the potential's less what the bare slabs gain in DFT. Band edges are those of the unstrained bulk crystals in HSE06, plus any spin–orbit shift from r²SCAN in VASP, lined up by the atoms' potentials in each slab's middle, and followed to the interface along any field there.", "check_against_measurements": {"summary": "The valence offsets were compared with published measurements on 103 pairs, whatever face was measured, and the conduction offsets on 40, many of them derived from measured gaps. They were 0.91 and 0.93 eV off (root mean square). Half of the valence offsets were within 0.38 eV, but 19 missed by over 1 eV, and the worst by 3.9 eV. Sorted afterwards, those with a face that is said to be made neutral by a partly filled plane, or with a warning of a field, did no better than predicting no change, and those with a gap of over 6 eV were about 1.2 eV off. The work and the dipole are unchecked. About a fifth of the library was added after this comparison: most of its magnets, ordered alloys and semimetals, every crystal of over 24 atoms, and those with Pr, Nd or a noble gas.", "properties": {"valence offset": {"bar": "missed, with a mean error in a change of 0.92 eV, against a bar of 0.35 and 1.76 for predicting no change", "least_change_taken_as_resolved": "0.95 eV"}, "conduction offset": {"bar": "missed, with a mean error in a change of 0.70 eV, against a bar of 0.35 and 1.42 for predicting no change", "least_change_taken_as_resolved": "0.95 eV"}}}, "known_limit": "Our DFT code often warns that a k-mesh, which is shifted off Γ, lacks the crystal's symmetry. For 107 bulk crystals with that warning, the HSE06 gaps were within 0.1 eV of VASP's. Its effect on the slabs is untested.", "warnings": ["Nothing tests how far the two crystals would react in time, or whether this interface could be grown. Other faces, endings or oxygen contents can give very different values."], "substrate": {"formula": "GaTe", "space_group": "C2/m", "lattice_lengths_A": [17.613, 4.071, 10.493], "face": "(20-1)", "cells_in_the_ending": 1, "outer_planes_before_relaxing": "Te, Te₂ at 0.8 Å, Ga₂ at 1.5 Å, Ga at 2.4 Å", "on_the_relaxed_bare_face": "each element's outermost atom lies at a depth of 0.0 Å for Te and 1.3 Å for Ga", "hse06_gap_eV": 1.65, "r2scan_rvv10_gap_without_spin_orbit_coupling_eV": 1.33, "spin_orbit_coupling_included": true, "bare_ionisation_energy_eV": 5.04, "bare_electron_affinity_eV": 3.39}, "film": {"formula": "Ba3P4", "space_group": "Fdd2", "lattice_lengths_A": [14.824, 18.217, 6.184], "face": "(110)", "cells_in_the_ending": 1, "outer_planes_before_relaxing": "P, Ba₂ at 0.7 Å, P₃ at 1.8 Å, Ba₂ at 2.6 Å", "on_the_relaxed_bare_face": "each element's outermost atom lies at a depth of 0.0 Å for P and 0.7 Å for Ba", "note": "The lattice lengths are the unstrained crystal's, and the bare levels the strained film's.", "hse06_gap_eV": 1.07, "r2scan_rvv10_gap_without_spin_orbit_coupling_eV": 0.64, "spin_orbit_coupling_included": true, "bare_ionisation_energy_eV": 3.44, "bare_electron_affinity_eV": 2.37}, "fit": "2 cells of Ba₃P₄(110) on 3 of GaTe(20-1), with [001] along [010], in 144.6 Å² and 220 atoms; the film is strained by +0.8% and −1.2% in the plane and +0.3% along its normal", "values": {"valence_offset_eV": 1.0, "conduction_offset_eV": 0.42, "work_of_separation_J_per_m2": 0.31, "shortest_distance_across_A": 3.52, "interface_dipole_eV": -0.6, "alignment": "staggered (type II), with the lower conduction edge in GaTe and the higher valence edge in Ba₃P₄"}, "standard_errors": {}, "definitions": {"valence_offset_eV": "The film's valence edge less the substrate's.", "conduction_offset_eV": "The film's conduction edge less the substrate's.", "work_of_separation_J_per_m2": "The energy to part the interface into two relaxed slabs, with the film still strained.", "shortest_distance_across_A": "The shortest distance between an atom of the substrate and one of the film.", "interface_dipole_eV": "How far joining raises the film's levels against the substrate's, from where a common vacuum level puts them."}, "search": ["the learned potential PET-MAD, with D3's dispersion, relaxed 32 placings, and has a work of separation of 0.38 J/m² for this one", "GaTe ends, before relaxing and in one cell of its face, in Te, Te₂ at 0.8 Å, Ga₂ at 1.5 Å, Ga at 2.4 Å", "Ba₃P₄ ends, before relaxing and in one cell of its face, in P, Ba₂ at 0.7 Å, P₃ at 1.8 Å, Ba₂ at 2.6 Å"], "other_endings": [], "bonding": "shortest distance across 3.52 Å (Ba–Te, the film's atom first); contacts within 1.17 times their covalent radii and 0.7 Å of both atoms' shortest: Ba–Te 4.8 per nm² at 3.52–4.02 Å", "structure": {"cell_A": [[-12.214, 0.0, 0.0], [-6.107, -11.842, 0.0], [0.0, 0.0, 60.48]], "symbols": "Te Te Te Ga Ga Ga Ga Ga Ga Te Te Te Te Te Te Ga Ga Ga Ga Ga Ga Te Te Te Te Te Te Ga Ga Ga Ga Ga Ga Te Te Te Te Te Te Ga Ga Ga Ga Ga Ga Te Te Te Te Te Te Ga Ga Ga Ga Ga Ga Te Te Te Te Te Te Ga Ga Ga Ga Ga Ga Te Te Te Te Te Te Ga Ga Ga Ga Ga Ga Te Te Te Te Te Te Ga Ga Ga Ga Ga Ga Te Te Te Te Te Te Ga Ga Ga Ga Ga Ga Te Te Te P Ba Ba P P P Ba Ba P P P Ba Ba P P Ba Ba P P P Ba Ba P P P Ba Ba P P Ba Ba P P P Ba Ba P P P Ba Ba P P Ba Ba P P P Ba Ba P P P Ba Ba P P Ba Ba P P P Ba Ba P P P Ba Ba P P Ba Ba P P P Ba Ba P P P Ba Ba P P Ba Ba P P P Ba Ba P P P Ba Ba P P Ba Ba P P P Ba Ba P P P Ba Ba P", "substrate_atoms": 108, "positions_from_the_learned_potential_A": [[-10.18, -2.72, 7.76], [-10.18, -10.89, 8.49], [-12.22, -6.37, 8.59], [-12.22, -1.63, 9.11], [-10.18, -4.82, 9.38], [-12.22, -10.27, 10.11], [-12.21, -7.94, 10.78], [-12.21, -1.55, 11.53], [-10.18, -4.72, 11.79], [-10.18, -0.01, 12.3], [-10.18, -7.31, 12.41], [-12.21, -3.64, 13.15], [-10.18, -10.0, 15.3], [-12.21, -6.33, 16.03], [-10.18, -1.79, 16.15], [-12.21, -8.92, 16.64], [-12.21, -0.24, 16.93], [-10.18, -5.72, 17.66], [-10.18, -3.38, 18.32], [-12.21, -8.85, 19.06], [-12.21, -0.17, 19.35], [-10.18, -7.3, 19.84], [-12.21, -2.76, 19.96], [-12.21, -10.94, 20.69], [-12.21, -5.45, 22.84], [-10.18, -1.78, 23.58], [-10.17, -9.09, 23.65], [-10.18, -4.39, 24.19], [-12.21, -7.55, 24.44], [-12.21, -1.14, 25.19], [-10.23, -10.67, 25.83], [-10.17, -4.33, 26.61], [-12.17, -7.45, 26.84], [-12.18, -2.74, 27.39], [-12.2, -10.03, 27.57], [-10.19, -6.41, 28.29], [-6.11, -2.72, 7.76], [-6.11, -10.89, 8.49], [-8.14, -6.37, 8.59], [-8.15, -1.63, 9.11], [-6.11, -4.82, 9.38], [-8.15, -10.27, 10.11], [-8.14, -7.94, 10.78], [-8.14, -1.55, 11.53], [-6.11, -4.72, 11.79], [-6.11, -0.01, 12.3], [-6.11, -7.31, 12.41], [-8.14, -3.64, 13.15], [-6.11, -10.0, 15.3], [-8.14, -6.33, 16.03], [-6.11, -1.79, 16.15], [-8.14, -8.92, 16.64], [-8.14, -0.24, 16.93], [-6.11, -5.72, 17.66], [-6.11, -3.38, 18.32], [-8.14, -8.85, 19.06], [-8.14, -0.17, 19.35], [-6.11, -7.3, 19.84], [-8.14, -2.76, 19.96], [-8.14, -10.94, 20.69], [-8.14, -5.45, 22.84], [-6.11, -1.78, 23.58], [-6.1, -9.08, 23.68], [-6.11, -4.38, 24.18], [-8.15, -7.54, 24.44], [-8.14, -1.16, 25.22], [-6.08, -10.65, 25.87], [-6.09, -4.27, 26.6], [-8.17, -7.41, 26.85], [-8.16, -2.78, 27.41], [-8.16, -10.02, 27.42], [-6.1, -6.4, 28.27], [-2.04, -2.72, 7.76], [-14.25, -10.89, 8.49], [-4.07, -6.37, 8.59], [-4.07, -1.63, 9.11], [-14.26, -4.82, 9.38], [-16.29, -10.27, 10.11], [-16.29, -7.94, 10.78], [-4.07, -1.55, 11.53], [-14.25, -4.72, 11.79], [-2.04, -0.01, 12.3], [-14.25, -7.31, 12.41], [-4.07, -3.64, 13.15], [-14.25, -10.0, 15.3], [-4.07, -6.33, 16.03], [-2.04, -1.79, 16.15], [-16.28, -8.92, 16.64], [-4.07, -0.24, 16.93], [-14.25, -5.72, 17.66], [-2.04, -3.38, 18.32], [-16.28, -8.85, 19.06], [-4.07, -0.17, 19.35], [-14.25, -7.3, 19.84], [-4.07, -2.76, 19.96], [-16.28, -10.94, 20.69], [-4.07, -5.45, 22.84], [-2.04, -1.78, 23.58], [-14.25, -9.11, 23.71], [-14.25, -4.38, 24.19], [-4.06, -7.54, 24.45], [-4.09, -1.19, 25.23], [-14.24, -10.67, 25.93], [-14.27, -4.23, 26.61], [-4.07, -7.45, 26.87], [-4.09, -2.71, 27.49], [-16.29, -10.04, 27.59], [-14.22, -6.37, 28.22], [-4.87, -3.57, 52.72], [-5.02, -6.6, 51.99], [-3.64, -0.81, 51.99], [-3.55, -3.91, 51.01], [-6.53, -11.6, 51.04], [-5.23, -9.8, 51.1], [-8.22, -9.31, 49.83], [-12.77, -3.16, 50.18], [-5.19, -8.34, 49.29], [-12.75, -6.62, 49.34], [-3.64, -2.5, 49.16], [-3.59, -5.61, 48.2], [-11.22, -11.51, 48.12], [-5.04, -2.84, 47.46], [-8.1, -10.7, 46.99], [-2.06, -2.06, 46.34], [-6.64, -7.9, 46.23], [-6.72, -11.03, 45.27], [-9.62, -6.94, 45.23], [-14.36, -5.19, 45.2], [-5.17, -4.41, 44.34], [-9.75, -10.34, 44.34], [-2.14, -3.64, 43.48], [-3.52, -1.89, 43.45], [-6.72, -9.65, 43.41], [-0.53, -0.93, 42.45], [-14.27, -6.77, 42.34], [-8.1, -9.97, 41.7], [-5.04, -5.99, 41.22], [-11.22, -9.18, 40.57], [-3.58, -3.18, 40.46], [-3.67, -6.31, 39.51], [-12.68, -2.22, 39.47], [-11.3, -0.47, 39.44], [-8.22, -11.54, 38.57], [-12.8, -5.62, 38.57], [-17.41, -10.76, 37.71], [-6.57, -9.02, 37.68], [-3.67, -4.93, 37.64], [-9.69, -8.06, 36.69], [-5.11, -2.06, 36.58], [-5.04, -5.25, 35.93], [-2.03, -1.29, 35.52], [-14.27, -4.46, 34.81], [-6.66, -10.34, 34.7], [-12.84, -1.62, 33.82], [-9.7, -9.33, 33.56], [-8.27, -7.61, 33.66], [-11.29, -6.67, 33.03], [-3.65, -0.99, 32.77], [-14.4, -6.13, 31.93], [-3.49, -4.34, 31.93], [-0.54, -0.26, 31.94], [-12.83, -3.38, 30.85], [-8.05, -9.31, 30.84], [-1.87, -0.57, 30.28], [-10.98, -3.57, 52.72], [-11.13, -6.6, 51.99], [-9.75, -0.81, 51.99], [-9.66, -3.91, 51.01], [-12.63, -11.6, 51.04], [-11.34, -9.8, 51.1], [-14.33, -9.31, 49.83], [-6.66, -3.16, 50.18], [-11.3, -8.34, 49.29], [-6.64, -6.62, 49.34], [-9.75, -2.5, 49.16], [-9.7, -5.61, 48.2], [-17.33, -11.51, 48.12], [-11.15, -2.84, 47.46], [-14.2, -10.7, 46.99], [-8.16, -2.06, 46.34], [-12.74, -7.9, 46.23], [-12.83, -11.03, 45.27], [-15.73, -6.94, 45.23], [-8.25, -5.19, 45.2], [-11.28, -4.41, 44.34], [-15.85, -10.34, 44.34], [-8.25, -3.64, 43.48], [-9.62, -1.89, 43.45], [-12.83, -9.65, 43.41], [-6.64, -0.93, 42.45], [-8.16, -6.77, 42.34], [-14.2, -9.97, 41.7], [-11.15, -5.99, 41.22], [-5.11, -9.18, 40.57], [-9.69, -3.18, 40.46], [-9.78, -6.31, 39.51], [-6.57, -2.22, 39.47], [-5.2, -0.47, 39.44], [-14.33, -11.54, 38.57], [-6.69, -5.62, 38.57], [-11.3, -10.76, 37.71], [-12.68, -9.02, 37.68], [-9.78, -4.93, 37.64], [-15.8, -8.06, 36.69], [-11.21, -2.06, 36.58], [-11.15, -5.25, 35.93], [-8.13, -1.29, 35.52], [-8.16, -4.45, 34.81], [-12.78, -10.33, 34.69], [-6.73, -1.61, 33.82], [-15.83, -9.33, 33.55], [-14.38, -7.63, 33.66], [-5.2, -6.66, 33.03], [-9.75, -1.0, 32.76], [-8.28, -6.1, 31.9], [-9.59, -4.32, 31.94], [-6.64, -0.23, 31.94], [-6.7, -3.35, 30.74], [-14.25, -9.28, 30.75], [-7.96, -0.54, 30.29]], "relaxed_positions_A": [[-10.18, -2.72, 7.76], [-10.18, -10.89, 8.49], [-12.22, -6.37, 8.59], [-12.22, -1.63, 9.11], [-10.18, -4.82, 9.38], [-12.22, -10.27, 10.11], [-12.21, -7.94, 10.78], [-12.21, -1.55, 11.53], [-10.18, -4.72, 11.79], [-10.18, -0.01, 12.3], [-10.18, -7.31, 12.41], [-12.21, -3.64, 13.15], [-10.18, -10.0, 15.3], [-12.21, -6.33, 16.03], [-10.18, -1.79, 16.15], [-12.21, -8.92, 16.64], [-12.21, -0.24, 16.93], [-10.18, -5.72, 17.66], [-10.18, -3.38, 18.32], [-12.21, -8.85, 19.06], [-12.21, -0.17, 19.35], [-10.18, -7.3, 19.84], [-12.21, -2.76, 19.96], [-12.21, -10.94, 20.69], [-12.21, -5.45, 22.84], [-10.18, -1.78, 23.58], [-10.17, -9.07, 23.67], [-10.18, -4.4, 24.19], [-12.2, -7.53, 24.47], [-12.21, -1.15, 25.19], [-10.21, -10.67, 25.82], [-10.18, -4.37, 26.62], [-12.16, -7.47, 26.89], [-12.18, -2.73, 27.37], [-12.18, -10.07, 27.56], [-10.2, -6.41, 28.35], [-6.11, -2.72, 7.76], [-6.11, -10.89, 8.49], [-8.14, -6.37, 8.59], [-8.15, -1.63, 9.11], [-6.11, -4.82, 9.38], [-8.15, -10.27, 10.11], [-8.14, -7.94, 10.78], [-8.14, -1.55, 11.53], [-6.11, -4.72, 11.79], [-6.11, -0.01, 12.3], [-6.11, -7.31, 12.41], [-8.14, -3.64, 13.15], [-6.11, -10.0, 15.3], [-8.14, -6.33, 16.03], [-6.11, -1.79, 16.15], [-8.14, -8.92, 16.64], [-8.14, -0.24, 16.93], [-6.11, -5.72, 17.66], [-6.11, -3.38, 18.32], [-8.14, -8.85, 19.06], [-8.14, -0.17, 19.35], [-6.11, -7.3, 19.84], [-8.14, -2.76, 19.96], [-8.14, -10.94, 20.69], [-8.14, -5.45, 22.84], [-6.11, -1.78, 23.58], [-6.1, -9.07, 23.71], [-6.11, -4.38, 24.18], [-8.15, -7.51, 24.48], [-8.14, -1.18, 25.23], [-6.08, -10.66, 25.87], [-6.1, -4.29, 26.61], [-8.18, -7.44, 26.91], [-8.17, -2.79, 27.4], [-8.16, -10.07, 27.43], [-6.1, -6.4, 28.28], [-2.04, -2.72, 7.76], [-14.25, -10.89, 8.49], [-4.07, -6.37, 8.59], [-4.07, -1.63, 9.11], [-14.26, -4.82, 9.38], [-16.29, -10.27, 10.11], [-16.29, -7.94, 10.78], [-4.07, -1.55, 11.53], [-14.25, -4.72, 11.79], [-2.04, -0.01, 12.3], [-14.25, -7.31, 12.41], [-4.07, -3.64, 13.15], [-14.25, -10.0, 15.3], [-4.07, -6.33, 16.03], [-2.04, -1.79, 16.15], [-16.28, -8.92, 16.64], [-4.07, -0.24, 16.93], [-14.25, -5.72, 17.66], [-2.04, -3.38, 18.32], [-16.28, -8.85, 19.06], [-4.07, -0.17, 19.35], [-14.25, -7.3, 19.84], [-4.07, -2.76, 19.96], [-16.28, -10.94, 20.69], [-4.07, -5.45, 22.84], [-2.04, -1.78, 23.58], [-14.24, -9.11, 23.76], [-14.25, -4.38, 24.18], [-4.06, -7.53, 24.47], [-4.08, -1.18, 25.23], [-14.24, -10.69, 25.95], [-14.26, -4.25, 26.6], [-4.07, -7.46, 26.9], [-4.08, -2.72, 27.45], [-16.29, -10.06, 27.58], [-14.22, -6.37, 28.22], [-4.89, -3.61, 52.68], [-5.04, -6.64, 51.95], [-3.66, -0.85, 51.95], [-3.57, -3.95, 50.97], [-6.54, -11.64, 51.0], [-5.25, -9.84, 51.06], [-8.24, -9.35, 49.79], [-12.79, -3.2, 50.14], [-5.21, -8.38, 49.25], [-12.77, -6.67, 49.3], [-3.66, -2.54, 49.12], [-3.61, -5.65, 48.16], [-11.24, -11.55, 48.08], [-5.06, -2.88, 47.42], [-8.11, -10.74, 46.95], [-2.07, -2.1, 46.3], [-6.65, -7.94, 46.19], [-6.74, -11.07, 45.23], [-9.64, -6.98, 45.19], [-14.38, -5.23, 45.16], [-5.19, -4.46, 44.3], [-9.77, -10.38, 44.3], [-2.16, -3.68, 43.44], [-3.53, -1.93, 43.41], [-6.74, -9.69, 43.37], [-0.55, -0.98, 42.41], [-14.28, -6.81, 42.3], [-8.11, -10.01, 41.66], [-5.06, -6.03, 41.18], [-11.23, -9.22, 40.53], [-3.6, -3.22, 40.42], [-3.69, -6.35, 39.47], [-12.69, -2.26, 39.43], [-11.32, -0.51, 39.4], [-8.24, -11.58, 38.53], [-12.82, -5.66, 38.53], [-17.43, -10.8, 37.67], [-6.59, -9.06, 37.64], [-3.69, -4.97, 37.6], [-9.71, -8.1, 36.65], [-5.12, -2.1, 36.54], [-5.06, -5.29, 35.89], [-2.04, -1.31, 35.49], [-14.29, -4.46, 34.76], [-6.67, -10.37, 34.66], [-12.84, -1.63, 33.76], [-9.7, -9.32, 33.53], [-8.26, -7.61, 33.6], [-11.28, -6.67, 32.96], [-3.64, -0.96, 32.75], [-14.4, -6.16, 31.87], [-3.48, -4.34, 31.85], [-0.54, -0.29, 31.87], [-12.83, -3.35, 30.86], [-8.02, -9.36, 30.87], [-1.91, -0.57, 30.22], [-11.0, -3.61, 52.68], [-11.14, -6.64, 51.95], [-9.77, -0.85, 51.95], [-9.68, -3.95, 50.97], [-12.65, -11.64, 51.0], [-11.35, -9.84, 51.06], [-14.35, -9.35, 49.79], [-6.68, -3.2, 50.14], [-11.32, -8.38, 49.25], [-6.66, -6.67, 49.3], [-9.77, -2.54, 49.12], [-9.71, -5.65, 48.16], [-17.35, -11.55, 48.08], [-11.17, -2.88, 47.42], [-14.22, -10.74, 46.95], [-8.18, -2.1, 46.3], [-12.76, -7.94, 46.19], [-12.85, -11.07, 45.23], [-15.75, -6.98, 45.19], [-8.27, -5.23, 45.16], [-11.29, -4.46, 44.3], [-15.87, -10.38, 44.3], [-8.27, -3.68, 43.44], [-9.64, -1.93, 43.41], [-12.85, -9.69, 43.37], [-6.65, -0.98, 42.41], [-8.18, -6.81, 42.3], [-14.22, -10.01, 41.66], [-11.17, -6.03, 41.18], [-5.13, -9.22, 40.53], [-9.71, -3.22, 40.42], [-9.8, -6.35, 39.47], [-6.59, -2.26, 39.43], [-5.21, -0.51, 39.4], [-14.35, -11.58, 38.53], [-6.71, -5.66, 38.53], [-11.32, -10.8, 37.67], [-12.69, -9.06, 37.64], [-9.79, -4.97, 37.6], [-15.82, -8.1, 36.65], [-11.23, -2.1, 36.54], [-11.17, -5.29, 35.89], [-8.14, -1.3, 35.46], [-8.19, -4.45, 34.74], [-12.79, -10.36, 34.66], [-6.74, -1.61, 33.74], [-15.83, -9.33, 33.51], [-14.37, -7.63, 33.62], [-5.19, -6.66, 32.97], [-9.74, -0.97, 32.71], [-8.28, -6.12, 31.82], [-9.58, -4.32, 31.82], [-6.63, -0.23, 31.87], [-6.68, -3.3, 30.77], [-14.21, -9.33, 30.81], [-7.98, -0.53, 30.2]], "largest_force_eV_per_A": 0.029}, "run_times": ["structure search with the learned potential PET-MAD and D3 (220 atoms): 248 s on 16 vCPUs (AMD EPYC).", "r²SCAN+rVV10 potentials and edges of a bulk crystal in our DFT code, 2 runs (12 to 14 atoms): 12 to 18 s each on 16 vCPUs (Intel Xeon).", "HSE06 band edges of a bulk crystal in our DFT code, 2 runs (12 to 14 atoms): 19 to 23 s each on 16 vCPUs (AMD EPYC, Intel Xeon).", "r²SCAN+rVV10 relaxation of a slab in our DFT code, 3 runs (108 to 220 atoms): 142 to 2,795 s each on 16 vCPUs (Intel Xeon).", "r²SCAN+rVV10 single point of a slab in our DFT code, 3 runs (108 to 220 atoms): 66 to 499 s each on 16 vCPUs (Intel Xeon)."]}